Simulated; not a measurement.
{"series": "Reactions of Co(tmeda)Cl2 in the gas: exchange at Co–Cl", "what_changes": "the other molecule", "about": "These values are gathered from the members' own records, and the series may have further members that aren't given here. A pair of members is compared in the methods that have both. The methods disagree on it if two put it in opposite orders, each by more than any stated margin, and it's otherwise too close to tell if one is within that margin. Signs are counted likewise. A percentage is null where the mean size is within the margin. Agreement between methods doesn't show that they're right.", "quantities": [{"quantity": "the reaction's enthalpy at 298 K, in kJ/mol", "methods_and_checks": ["Single points in def2-TZVPD in PySCF, on ωB97X-D3(BJ) structures (or in a few cases ωB97X-V's) that the learned potential OrbMol-v2 proposed, with harmonic thermal terms. Each is one reaction of free molecules in the gas, which was listed by rule, and the pair may react faster in another way. Against measurements on small molecules, ωB97M-V missed three of our five marks. Its reaction enthalpies are off by 7 kJ/mol on average (8%) in 27 cases with no transition metal, which passed, and by 20 (24%) in 14 with one, which missed. Its 16 rates of abstraction are off threefold on average, which passed. Its 12 other rates are off twentyfold, and their changes between like cases by 106%, which missed. The worst are its only two of transition metals: Ti(NMe2)4 with NH3 is ten million times too slow, for no known reason, and Fe(CO)4 with H2, which changes spin, 20,000 times too fast. Its 20 activation energies are off by 7 kJ/mol (42%), which missed. In that order CCSD(T), which lacks that Ti case, is off by 6%, 16%, elevenfold, eightfold and 21%. Four more cases have no calculated rate. Nearly all the rates are of silanes and germanes, and none is of Mo, W, Ru, Rh or Ir, nor of an exchange between centres, a silylation, an addition to an oxo or a transfer of O."], "members": [{"member": "Co(tmeda)Cl2 + (CH3)2NNH2 → Co(CH3N(CH3)NH)(tmeda)Cl + HCl (tmeda is tetramethylethylenediamine, C6H16N2) (Co(tmeda)Cl2 as a quartet) (Co(CH3N(CH3)NH)(tmeda)Cl as a quartet)", "ωB97M-V": 114.0, "PW6B95-D3(BJ)": 116.4, "PBE0-D3(BJ)": 115.4, "r²SCAN-D4": 102.4}, {"member": "Co(tmeda)Cl2 + (CH3)3CNH2 → Co((CH3)3CNH)(tmeda)Cl + HCl (tmeda is tetramethylethylenediamine, C6H16N2) (Co(tmeda)Cl2 as a quartet) (Co((CH3)3CNH)(tmeda)Cl as a quartet)", "ωB97M-V": 128.8, "PW6B95-D3(BJ)": 128.5, "PBE0-D3(BJ)": 130.5, "r²SCAN-D4": 119.0}, {"member": "Co(tmeda)Cl2 + Al(C2H5)3 → Co(tmeda)(C2H5)Cl + Al(C2H5)2Cl (tmeda is tetramethylethylenediamine, C6H16N2) (Co(tmeda)Cl2 as a quartet) (Co(tmeda)(C2H5)Cl as a quartet)", "note": "Its own record has doubts.", "ωB97M-V": 26.2, "PW6B95-D3(BJ)": 26.8, "PBE0-D3(BJ)": 26.3, "r²SCAN-D4": 17.0}, {"member": "Co(tmeda)Cl2 + Al(CH3)3 → Co(tmeda)(CH3)Cl + Al(CH3)2Cl (tmeda is tetramethylethylenediamine, C6H16N2) (Co(tmeda)Cl2 as a quartet) (Co(tmeda)(CH3)Cl as a quartet)", "ωB97M-V": 29.8, "PW6B95-D3(BJ)": 31.6, "PBE0-D3(BJ)": 31.0, "r²SCAN-D4": 24.4}, {"member": "Co(tmeda)Cl2 + AlH(CH3)2 → CoH(tmeda)Cl + Al(CH3)2Cl (tmeda is tetramethylethylenediamine, C6H16N2) (Co(tmeda)Cl2 as a quartet) (CoH(tmeda)Cl as a quartet)", "ωB97M-V": 8.4, "PW6B95-D3(BJ)": 12.3, "PBE0-D3(BJ)": 10.1, "r²SCAN-D4": 3.7}, {"member": "Co(tmeda)Cl2 + AlH3 → CoH(tmeda)Cl + AlH2Cl (tmeda is tetramethylethylenediamine, C6H16N2) (Co(tmeda)Cl2 as a quartet) (CoH(tmeda)Cl as a quartet)", "note": "Its own record has doubts.", "ωB97M-V": 17.7, "PW6B95-D3(BJ)": 21.4, "PBE0-D3(BJ)": 19.6, "r²SCAN-D4": 12.7}, {"member": "Co(tmeda)Cl2 + AlI3 → Co(tmeda)ClI + AlClI2 (tmeda is tetramethylethylenediamine, C6H16N2) (Co(tmeda)Cl2 as a quartet) (Co(tmeda)ClI as a quartet)", "ωB97M-V": -26.5, "PW6B95-D3(BJ)": -23.8, "PBE0-D3(BJ)": -23.7, "r²SCAN-D4": -26.5}, {"member": "Co(tmeda)Cl2 + BH3 → CoH(tmeda)Cl + BH2Cl (tmeda is tetramethylethylenediamine, C6H16N2) (Co(tmeda)Cl2 as a quartet) (CoH(tmeda)Cl as a quartet)", "ωB97M-V": 82.0, "PW6B95-D3(BJ)": 83.0, "PBE0-D3(BJ)": 79.8, "r²SCAN-D4": 76.7}, {"member": "Co(tmeda)Cl2 + CH3CH(CH3)OH → Co(CH3CH(CH3)O)(tmeda)Cl + HCl (tmeda is tetramethylethylenediamine, C6H16N2) (Co(tmeda)Cl2 as a quartet) (Co(CH3CH(CH3)O)(tmeda)Cl as a quartet)", "ωB97M-V": 87.9, "PW6B95-D3(BJ)": 88.2, "PBE0-D3(BJ)": 92.2, "r²SCAN-D4": 81.0}, {"member": "Co(tmeda)Cl2 + CH3OH → Co(tmeda)(CH3O)Cl + HCl (tmeda is tetramethylethylenediamine, C6H16N2) (Co(tmeda)Cl2 as a quartet) (Co(tmeda)(CH3O)Cl as a quartet)", "ωB97M-V": 94.9, "PW6B95-D3(BJ)": 95.6, "PBE0-D3(BJ)": 97.2, "r²SCAN-D4": 85.8}, {"member": "Co(tmeda)Cl2 + H2O2 → Co(tmeda)(OOH)Cl + HCl (tmeda is tetramethylethylenediamine, C6H16N2) (Co(tmeda)Cl2 as a quartet) (Co(tmeda)(OOH)Cl as a quartet)", "ωB97M-V": 69.3, "PW6B95-D3(BJ)": 69.9, "PBE0-D3(BJ)": 73.2, "r²SCAN-D4": 53.6}, {"member": "Co(tmeda)Cl2 + HCOOH → Co(tmeda)(HCOO)Cl + HCl (tmeda is tetramethylethylenediamine, C6H16N2) (Co(tmeda)Cl2 as a quartet) (Co(tmeda)(HCOO)Cl as a quartet)", "note": "Its own record has doubts.", "ωB97M-V": 28.3, "PW6B95-D3(BJ)": 29.5, "PBE0-D3(BJ)": 33.3, "r²SCAN-D4": 29.1}, {"member": "Co(tmeda)Cl2 + HI → Co(tmeda)ClI + HCl (tmeda is tetramethylethylenediamine, C6H16N2) (Co(tmeda)Cl2 as a quartet) (Co(tmeda)ClI as a quartet)", "ωB97M-V": -14.5, "PW6B95-D3(BJ)": -15.8, "PBE0-D3(BJ)": -18.1, "r²SCAN-D4": -14.7}, {"member": "Co(tmeda)Cl2 + HN(CH3)2 → Co(N(CH3)2)(tmeda)Cl + HCl (tmeda is tetramethylethylenediamine, C6H16N2) (Co(tmeda)Cl2 as a quartet) (Co(N(CH3)2)(tmeda)Cl as a quartet)", "ωB97M-V": 133.6, "PW6B95-D3(BJ)": 131.9, "PBE0-D3(BJ)": 132.6, "r²SCAN-D4": 118.7}, {"member": "Co(tmeda)Cl2 + N2H4 → Co(NH2NH)(tmeda)Cl + HCl (tmeda is tetramethylethylenediamine, C6H16N2) (Co(tmeda)Cl2 as a quartet) (Co(NH2NH)(tmeda)Cl as a quartet)", "ωB97M-V": 124.3, "PW6B95-D3(BJ)": 125.7, "PBE0-D3(BJ)": 125.2, "r²SCAN-D4": 112.0}, {"member": "Co(tmeda)Cl2 + Si2H6 → Co(tmeda)(SiH3)Cl + SiH3Cl (tmeda is tetramethylethylenediamine, C6H16N2) (Co(tmeda)Cl2 as a quartet) (Co(tmeda)(SiH3)Cl as a quartet)", "ωB97M-V": 57.6, "PW6B95-D3(BJ)": 62.6, "PBE0-D3(BJ)": 62.9, "r²SCAN-D4": 55.0}, {"member": "Co(tmeda)Cl2 + Si2H6 → CoH(tmeda)Cl + SiH3SiH2Cl (tmeda is tetramethylethylenediamine, C6H16N2) (Co(tmeda)Cl2 as a quartet) (CoH(tmeda)Cl as a quartet)", "ωB97M-V": 95.0, "PW6B95-D3(BJ)": 99.5, "PBE0-D3(BJ)": 97.0, "r²SCAN-D4": 94.2}, {"member": "Co(tmeda)Cl2 + SiH(CH3)3 → CoH(tmeda)Cl + SiCl(CH3)3 (tmeda is tetramethylethylenediamine, C6H16N2) (Co(tmeda)Cl2 as a quartet) (CoH(tmeda)Cl as a quartet)", "ωB97M-V": 64.9, "PW6B95-D3(BJ)": 71.2, "PBE0-D3(BJ)": 67.6, "r²SCAN-D4": 63.6}, {"member": "Co(tmeda)Cl2 + SiH2Cl2 → Co(SiHCl2)(tmeda)Cl + HCl (tmeda is tetramethylethylenediamine, C6H16N2) (Co(tmeda)Cl2 as a quartet) (Co(SiHCl2)(tmeda)Cl as a quartet)", "ωB97M-V": 113.0, "PW6B95-D3(BJ)": 111.4, "PBE0-D3(BJ)": 103.8, "r²SCAN-D4": 104.5}, {"member": "Co(tmeda)Cl2 + SiH2Cl2 → CoH(tmeda)Cl + SiHCl3 (tmeda is tetramethylethylenediamine, C6H16N2) (Co(tmeda)Cl2 as a quartet) (CoH(tmeda)Cl as a quartet)", "ωB97M-V": 86.0, "PW6B95-D3(BJ)": 91.2, "PBE0-D3(BJ)": 88.3, "r²SCAN-D4": 83.5}, {"member": "Co(tmeda)Cl2 + SiH2I2 → Co(tmeda)ClI + SiH2ClI (tmeda is tetramethylethylenediamine, C6H16N2) (Co(tmeda)Cl2 as a quartet) (Co(tmeda)ClI as a quartet)", "ωB97M-V": -30.0, "PW6B95-D3(BJ)": -27.8, "PBE0-D3(BJ)": -27.3, "r²SCAN-D4": -28.8}, {"member": "Co(tmeda)Cl2 + SiH3N(CH3)2 → Co(N(CH3)2)(tmeda)Cl + SiH3Cl (tmeda is tetramethylethylenediamine, C6H16N2) (Co(tmeda)Cl2 as a quartet) (Co(N(CH3)2)(tmeda)Cl as a quartet)", "ωB97M-V": 94.0, "PW6B95-D3(BJ)": 89.7, "PBE0-D3(BJ)": 90.6, "r²SCAN-D4": 76.4}, {"member": "Co(tmeda)Cl2 + SiH4 → Co(tmeda)(SiH3)Cl + HCl (tmeda is tetramethylethylenediamine, C6H16N2) (Co(tmeda)Cl2 as a quartet) (Co(tmeda)(SiH3)Cl as a quartet)", "ωB97M-V": 150.4, "PW6B95-D3(BJ)": 149.6, "PBE0-D3(BJ)": 140.7, "r²SCAN-D4": 140.6}, {"member": "Co(tmeda)Cl2 + SiHCl3 → Co(SiCl3)(tmeda)Cl + HCl (tmeda is tetramethylethylenediamine, C6H16N2) (Co(tmeda)Cl2 as a quartet) (Co(SiCl3)(tmeda)Cl as a quartet)", "ωB97M-V": 99.0, "PW6B95-D3(BJ)": 96.6, "PBE0-D3(BJ)": 90.0, "r²SCAN-D4": 91.9}, {"member": "Co(tmeda)Cl2 + Zn(C2H5)2 → Co(tmeda)(C2H5)Cl + Zn(C2H5)Cl (tmeda is tetramethylethylenediamine, C6H16N2) (Co(tmeda)Cl2 as a quartet) (Co(tmeda)(C2H5)Cl as a quartet)", "ωB97M-V": 38.7, "PW6B95-D3(BJ)": 39.0, "PBE0-D3(BJ)": 38.0, "r²SCAN-D4": 31.6}], "agreement": {"margin": 4.0, "all methods": {"on_each_member's_sign": {"agree": 24, "disagree": 0, "too_close_to_tell": 1}, "on_each_pair's_order": {"agree": 276, "disagree": 4, "too_close_to_tell": 20}}, "PW6B95-D3(BJ) against ωB97M-V": {"on_each_member's_sign": {"agree": 25, "disagree": 0}, "on_each_pair's_order": {"agree": 283, "disagree": 0, "too_close_to_tell": 17}, "mean_difference": 1.26, "mean_absolute_difference_as_percent_of_the_mean_size": 3.1, "mean_absolute_difference_in_changes_between_members_as_percent_of_their_mean_size": 5.0}, "PBE0-D3(BJ) against ωB97M-V": {"on_each_member's_sign": {"agree": 25, "disagree": 0}, "on_each_pair's_order": {"agree": 282, "disagree": 1, "too_close_to_tell": 17}, "mean_difference": 0.136, "mean_absolute_difference_as_percent_of_the_mean_size": 4.5, "mean_absolute_difference_in_changes_between_members_as_percent_of_their_mean_size": 7.5}, "r²SCAN-D4 against ωB97M-V": {"on_each_member's_sign": {"agree": 24, "disagree": 0, "too_close_to_tell": 1}, "on_each_pair's_order": {"agree": 281, "disagree": 3, "too_close_to_tell": 16}, "mean_difference": -6.62, "mean_absolute_difference_as_percent_of_the_mean_size": 9.3, "mean_absolute_difference_in_changes_between_members_as_percent_of_their_mean_size": 10.3}}}, {"quantity": "the enthalpy of the fastest path's highest saddle over the free reactants at 298 K, in kJ/mol", "methods_and_checks": ["Single points in def2-TZVPD in PySCF, on ωB97X-D3(BJ) structures (or in a few cases ωB97X-V's) that the learned potential OrbMol-v2 proposed, with harmonic thermal terms. Each is one reaction of free molecules in the gas, which was listed by rule, and the pair may react faster in another way. Against measurements on small molecules, ωB97M-V missed three of our five marks. Its reaction enthalpies are off by 7 kJ/mol on average (8%) in 27 cases with no transition metal, which passed, and by 20 (24%) in 14 with one, which missed. Its 16 rates of abstraction are off threefold on average, which passed. Its 12 other rates are off twentyfold, and their changes between like cases by 106%, which missed. The worst are its only two of transition metals: Ti(NMe2)4 with NH3 is ten million times too slow, for no known reason, and Fe(CO)4 with H2, which changes spin, 20,000 times too fast. Its 20 activation energies are off by 7 kJ/mol (42%), which missed. In that order CCSD(T), which lacks that Ti case, is off by 6%, 16%, elevenfold, eightfold and 21%. Four more cases have no calculated rate. Nearly all the rates are of silanes and germanes, and none is of Mo, W, Ru, Rh or Ir, nor of an exchange between centres, a silylation, an addition to an oxo or a transfer of O."], "members": [{"member": "Co(tmeda)Cl2 + HI → Co(tmeda)ClI + HCl (tmeda is tetramethylethylenediamine, C6H16N2) (Co(tmeda)Cl2 as a quartet) (Co(tmeda)ClI as a quartet)", "ωB97M-V": 4.3, "PW6B95-D3(BJ)": -6.4, "PBE0-D3(BJ)": -10.7, "r²SCAN-D4": -10.5}, {"member": "Co(tmeda)Cl2 + Si2H6 → Co(tmeda)(SiH3)Cl + SiH3Cl (tmeda is tetramethylethylenediamine, C6H16N2) (Co(tmeda)Cl2 as a quartet) (Co(tmeda)(SiH3)Cl as a quartet)", "ωB97M-V": 125.0, "PW6B95-D3(BJ)": 108.4, "PBE0-D3(BJ)": 114.9, "r²SCAN-D4": 104.7}, {"member": "Co(tmeda)Cl2 + Si2H6 → CoH(tmeda)Cl + SiH3SiH2Cl (tmeda is tetramethylethylenediamine, C6H16N2) (Co(tmeda)Cl2 as a quartet) (CoH(tmeda)Cl as a quartet)", "ωB97M-V": 96.1, "PW6B95-D3(BJ)": 87.6, "PBE0-D3(BJ)": 88.0, "r²SCAN-D4": 89.9}, {"member": "Co(tmeda)Cl2 + SiH(CH3)3 → CoH(tmeda)Cl + SiCl(CH3)3 (tmeda is tetramethylethylenediamine, C6H16N2) (Co(tmeda)Cl2 as a quartet) (CoH(tmeda)Cl as a quartet)", "ωB97M-V": 97.3, "PW6B95-D3(BJ)": 93.0, "PBE0-D3(BJ)": 93.5, "r²SCAN-D4": 92.6}, {"member": "Co(tmeda)Cl2 + SiH2Cl2 → Co(SiHCl2)(tmeda)Cl + HCl (tmeda is tetramethylethylenediamine, C6H16N2) (Co(tmeda)Cl2 as a quartet) (Co(SiHCl2)(tmeda)Cl as a quartet)", "ωB97M-V": 145.1, "PW6B95-D3(BJ)": 131.3, "PBE0-D3(BJ)": 120.2, "r²SCAN-D4": 111.0}, {"member": "Co(tmeda)Cl2 + SiH2Cl2 → CoH(tmeda)Cl + SiHCl3 (tmeda is tetramethylethylenediamine, C6H16N2) (Co(tmeda)Cl2 as a quartet) (CoH(tmeda)Cl as a quartet)", "ωB97M-V": 65.3, "PW6B95-D3(BJ)": 56.8, "PBE0-D3(BJ)": 56.9, "r²SCAN-D4": 58.9}, {"member": "Co(tmeda)Cl2 + SiH2I2 → Co(tmeda)ClI + SiH2ClI (tmeda is tetramethylethylenediamine, C6H16N2) (Co(tmeda)Cl2 as a quartet) (Co(tmeda)ClI as a quartet)", "ωB97M-V": 42.6, "PW6B95-D3(BJ)": 31.7, "PBE0-D3(BJ)": 37.1, "r²SCAN-D4": 42.7}, {"member": "Co(tmeda)Cl2 + SiH4 → Co(tmeda)(SiH3)Cl + HCl (tmeda is tetramethylethylenediamine, C6H16N2) (Co(tmeda)Cl2 as a quartet) (Co(tmeda)(SiH3)Cl as a quartet)", "ωB97M-V": 159.7, "PW6B95-D3(BJ)": 146.5, "PBE0-D3(BJ)": 134.4, "r²SCAN-D4": 124.0}, {"member": "Co(tmeda)Cl2 + SiHCl3 → Co(SiCl3)(tmeda)Cl + HCl (tmeda is tetramethylethylenediamine, C6H16N2) (Co(tmeda)Cl2 as a quartet) (Co(SiCl3)(tmeda)Cl as a quartet)", "ωB97M-V": 151.7, "PW6B95-D3(BJ)": 142.4, "PBE0-D3(BJ)": 136.4, "r²SCAN-D4": 136.1}], "agreement": {"margin": 4.0, "all methods": {"on_each_member's_sign": {"agree": 8, "disagree": 1}, "on_each_pair's_order": {"agree": 34, "disagree": 1, "too_close_to_tell": 1}}, "PW6B95-D3(BJ) against ωB97M-V": {"on_each_member's_sign": {"agree": 8, "disagree": 1}, "on_each_pair's_order": {"agree": 35, "disagree": 0, "too_close_to_tell": 1}, "mean_difference": -10.6, "mean_absolute_difference_as_percent_of_the_mean_size": 10.8, "mean_absolute_difference_in_changes_between_members_as_percent_of_their_mean_size": 6.7}, "PBE0-D3(BJ) against ωB97M-V": {"on_each_member's_sign": {"agree": 8, "disagree": 1}, "on_each_pair's_order": {"agree": 34, "disagree": 0, "too_close_to_tell": 2}, "mean_difference": -12.9, "mean_absolute_difference_as_percent_of_the_mean_size": 13.1, "mean_absolute_difference_in_changes_between_members_as_percent_of_their_mean_size": 14.5}, "r²SCAN-D4 against ωB97M-V": {"on_each_member's_sign": {"agree": 8, "disagree": 1}, "on_each_pair's_order": {"agree": 34, "disagree": 1, "too_close_to_tell": 1}, "mean_difference": -15.3, "mean_absolute_difference_as_percent_of_the_mean_size": 15.5, "mean_absolute_difference_in_changes_between_members_as_percent_of_their_mean_size": 23.6}}}]}